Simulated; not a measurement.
{"property": "nucleation of a metal on a surface: a small cluster, flat against heaped", "metal": "Fe", "atoms": 5, "substrate": "graphene", "series": ["Fe clusters on graphene, by the number of atoms", "Clusters of 5 atoms on graphene, by the metal", "Clusters of 5 Fe atoms, by the substrate"], "slab": "It's one free-standing layer. Its cell has 50 atoms.", "method": "Plane-wave PAW DFT, with a dipole correction, a 4×4 k-mesh and 0.05 eV of Gaussian smearing, from which the energies are extrapolated to none. r²SCAN+rVV10 (cutoff 510 eV) chose the structures. PBEsol (420 eV) and rev-vdW-DF2 (420 eV) relaxed those again wherever they give a value, with no wider search. Each of these has its own lattice constant. In the DFT code each final energy had a search for lower electronic states with collinear spins, which doesn't try every magnetic order. There is no spin–orbit, zero-point or thermal term, and no vibrations were calculated. The free atom is in each method's lowest state, which needn't be the real atom's.", "search": "The learned potentials PET-MAD-S v1.6.0 and PET-OMat-S v1.0.0 (with D3) and a third one relaxed 470 random, grown and altered starts, and any that split or came within 4.3 Å of its periodic image was dropped. r²SCAN+rVV10 at 450 eV on a 2×2 k-mesh shifted off Γ began to relax 24 of their low structures, and went on with 7, of which 2 had the full settings. A potential also chose some of the relaxations' steps, but every structure here ends on DFT's own forces (at most 0.06 eV/Å, or 0.08 in the other relaxed methods).", "definitions": "A cluster is heaped if an atom sits on top of others, or stands over 1.2 Å above one and clearly further from the slab, so an upright one counts. Any other is called flat, and can be tilted, puckered or even three-dimensional. Either may be a saddle. One under which a bond of the slab has parted counts apart, as reacted. Reactions, alloying and defects weren't searched for. But for their difference, the energies are of the lower of flat and heaped, and a positive binding is a gain.", "known_errors": "This method missed our own marks against measurements. In r²SCAN+rVV10, dimers' binding on metals had a median error of 47% (0.09 eV; always guessing the measured median gives 34%), too strong in 6 of 14, with the right sign in 10 of 11 changes over 0.1 eV. Lone atoms' binding, nearly all on metals, had a median error of 26% (0.53 eV; always guessing the measured median gives 15%), too strong in 21 of 26, with the right sign in 48 of 62 changes over 0.1 eV. Whether the flat cluster of six is the lower gave the observed wetting in 50 of 59 pairs, and wrongly said 'wets' in 9 and 'does not wet' in 0, while guessing that metals alone are wetted gets 50. No nitride, silica or passivated face was among these. A search of twice the effort from another seed, on 25 random pairs of this sort, ended over 0.1 eV lower for 8 of 129 structures and as much higher for 1 (by at most 1.2 eV, or 11% of that one's binding against free atoms). It found 6 forms that the first hadn't, and missed 3. With a denser mesh (and a metal one layer thicker) or a wider sheet, the binding per atom of 12 clusters of four against free atoms moved by at most 0.09 eV (2%). Heaped less flat moved by at most 0.11 eV (10% of its mean size), but for one case whose new search missed the lowest heap, by 2.0 eV.", "energies_eV": {"heaped less flat, for the whole cluster (positive if flat is lower)": {"r²SCAN+rVV10": -1.49, "PBEsol": -1.22, "rev-vdW-DF2": -1.31}, "binding per atom, against lone adatoms": {"r²SCAN+rVV10": 1.77, "PBEsol": 1.67, "rev-vdW-DF2": 1.78}, "binding of the last atom, against a lone adatom": {"r²SCAN+rVV10": 2.69, "PBEsol": 2.06, "rev-vdW-DF2": 2.32}, "energy per atom over the bulk metal": {"r²SCAN+rVV10": 2.46, "PBEsol": 2.54, "rev-vdW-DF2": 2.38}, "binding per atom, against free atoms": {"r²SCAN+rVV10": 2.42, "PBEsol": 3.12, "rev-vdW-DF2": 2.65}, "binding against two clusters, of 3 and 2 atoms": {"r²SCAN+rVV10": 3.55, "PBEsol": 3.41, "rev-vdW-DF2": 3.09}}, "agreement_on_the_sign": {"heaped less flat, for the whole cluster (positive if flat is lower)": "all 3 methods agree", "binding per atom, against lone adatoms": "all 3 methods agree"}, "structures_in_r²SCAN+rVV10": {"surface_cell_ang": [[12.27, 0.0], [6.14, 10.63]], "flat": {"shape": "planar", "raised_atoms": 0, "distances_between_neighbours_ang": [2.3, 2.32, 2.35, 2.39, 2.4, 2.4, 2.41], "each_atom's_nearest_in_the_slab_ang": ["C 2.29, C 2.58", "C 2.13", "C 2.19", "C 2.22", "C 2.16"], "heights_over_the_clean_slab's_highest_atom_but_H_ang": [2.38, 2.27, 2.24, 2.31, 2.2], "largest_move_of_a_slab_atom_but_H_ang": 0.15, "bader_charge_e": 1.3, "atoms'_Hirshfeld_moments_muB": [3.5, 3.1, 3.4, 3.5, 3.4], "moment_of_the_cell_muB": 16.7, "work_function_eV": 3.99, "binding_within_the_cluster_lifted_off_and_frozen_eV": 9.08, "binding_of_that_frozen_cluster_to_the_slab_eV": 1.54, "distance_to_its_periodic_image_ang": 7.5, "atoms_from_its_middle_ang": ["Fe -1.18 1.22 0.10", "Fe 0.01 -0.86 -0.01", "Fe -2.40 -0.73 -0.04", "Fe 1.21 1.19 0.03", "Fe 2.36 -0.81 -0.08"], "nearest_slab_atoms_ang": ["C -0.03 -0.84 -2.14", "C 2.44 -0.83 -2.24", "C -2.50 -0.84 -2.22", "C 1.21 1.32 -2.19", "C -1.26 1.32 -2.19", "C 1.21 -1.55 -2.18", "C -2.50 0.60 -2.18", "C 2.44 0.59 -2.19", "C -0.03 0.60 -2.13", "C -1.26 -1.55 -2.21", "C 3.67 -1.55 -2.27", "C -3.73 -1.54 -2.27", "C 1.20 2.74 -2.27", "C -1.26 2.73 -2.26", "C 1.20 -2.97 -2.28", "C -3.72 1.30 -2.26", "C 3.67 1.31 -2.27", "C 3.66 -2.96 -2.29", "C -1.26 -2.97 -2.28", "C 4.89 -0.83 -2.28", "C -4.94 -0.83 -2.28"]}, "heaped": {"shape": "three-dimensional", "raised_atoms": 3, "distances_between_neighbours_ang": [2.31, 2.35, 2.36, 2.37, 2.39, 2.4, 2.41, 2.41, 2.44], "each_atom's_nearest_in_the_slab_ang": ["C 2.38, C 2.38, C 2.39, C 2.40, C 2.40, C 2.40", "C 3.59", "C 2.38, C 2.38, C 2.39, C 2.40, C 2.40, C 2.40", "C 3.72", "C 4.10"], "heights_over_the_clean_slab's_highest_atom_but_H_ang": [1.88, 3.45, 1.87, 3.62, 4.03], "largest_move_of_a_slab_atom_but_H_ang": 0.08, "bader_charge_e": 0.82, "atoms'_Hirshfeld_moments_muB": [3.1, 3.6, 2.8, 3.5, 3.6], "moment_of_the_cell_muB": 16.8, "work_function_eV": 3.47, "binding_within_the_cluster_lifted_off_and_frozen_eV": 10.82, "binding_of_that_frozen_cluster_to_the_slab_eV": 1.29, "distance_to_its_periodic_image_ang": 9.3, "atoms_from_its_middle_ang": ["Fe -1.62 0.11 -1.09", "Fe -0.41 -1.25 0.48", "Fe 0.78 0.09 -1.10", "Fe -0.34 1.18 0.65", "Fe 1.59 -0.13 1.06"], "nearest_slab_atoms_ang": ["C -1.66 1.53 -3.00", "C 2.04 -0.62 -2.99", "C -2.89 0.81 -2.98", "C 2.04 0.81 -2.99", "C -2.89 -0.61 -2.98", "C 0.81 -1.33 -3.02", "C -1.66 -1.33 -3.01", "C 0.81 1.53 -3.01", "C -0.42 -0.62 -3.05", "C -0.42 0.81 -3.05"]}}, "lone_adatom": {"binding_against_the_free_atom_eV": {"r²SCAN+rVV10": 0.65, "PBEsol": 1.45, "rev-vdW-DF2": 0.86}, "in_r²SCAN+rVV10": {"each_atom's_nearest_in_the_slab_ang": ["C 2.36, C 2.36, C 2.40, C 2.40, C 2.40, C 2.40"], "heights_over_the_clean_slab's_highest_atom_but_H_ang": [1.91], "largest_move_of_a_slab_atom_but_H_ang": 0.03, "bader_charge_e": 0.33, "atoms'_Hirshfeld_moments_muB": [3.9], "moment_of_the_cell_muB": 4.0, "work_function_eV": 4.28}}, "free_atom's_unpaired_electrons": {"r²SCAN+rVV10": 4.0, "PBEsol": 4.0, "rev-vdW-DF2": 4.0}, "bulk_metal_cohesive_energy_eV": {"r²SCAN+rVV10": 4.88, "PBEsol": 5.66, "rev-vdW-DF2": 5.03}, "clean_slab_in_r²SCAN+rVV10": {"work_function_eV": 4.27}, "other_runs": "Those of the lone adatom, the clean slab and the other references are in this pair's record of two atoms, and each smaller cluster's in its own.", "run_times": ["relaxations with a learned potential, and not DFT, 5 runs (55 atoms): 1 to 9 s each on one shared H100.", "search for a cluster's structures on the learned potential PET-MAD-S v1.6.0 (55 atoms): 208 s on 8 vCPUs (Intel Xeon).", "search for a cluster's structures on the learned potential PET-OMat-S v1.0.0 (55 atoms): 291 s on 8 vCPUs (AMD EPYC).", "r²SCAN+rVV10 points of a first look at a cluster, in the DFT code, 6 runs (55 atoms): 74 to 265 s each on 8 vCPUs (AMD EPYC 9755, Intel Xeon).", "r²SCAN+rVV10 points of a first look at a cluster (first steps chosen on PET-MAD-S v1.6.0, corrected to them), in the DFT code, 10 runs (55 atoms): 74 to 160 s each on 8 vCPUs (AMD EPYC, AMD EPYC 9755, Intel Xeon).", "r²SCAN+rVV10 points of a first look at a cluster (first steps chosen on PET-OMat-S v1.0.0, corrected to them), in the DFT code, 8 runs (55 atoms): 93 to 246 s each on 8 vCPUs (AMD EPYC, AMD EPYC 9755, Intel Xeon).", "r²SCAN+rVV10 points that relax a cluster (first steps chosen on PET-MAD-S v1.6.0, corrected to them), in the DFT code, 4 runs (55 atoms): 384 to 1,010 s each on 8 vCPUs (AMD EPYC 9755, Intel Xeon).", "r²SCAN+rVV10 points that relax a cluster (first steps chosen on PET-OMat-S v1.0.0, corrected to them), in the DFT code, 3 runs (55 atoms): 455 to 904 s each on 8 vCPUs (AMD EPYC 9755, Intel Xeon).", "r²SCAN+rVV10 points that relax a cluster, with the search for lower states (first steps chosen on PET-MAD-S v1.6.0, corrected to them), in the DFT code (55 atoms): 1,351 s on 16 vCPUs (Intel Xeon).", "r²SCAN+rVV10 points that relax a cluster, with the search for lower states (first steps chosen on PET-OMat-S v1.0.0, corrected to them), in the DFT code (55 atoms): 1,281 s on 16 vCPUs (AMD EPYC).", "PBEsol points that relax a cluster, with the search for lower states (first steps chosen on PET-MAD-S v1.6.0, corrected to them), in the DFT code (55 atoms): 1,046 s on 16 vCPUs (Intel Xeon).", "rev-vdW-DF2 points that relax a cluster, with the search for lower states (first steps chosen on PET-MAD-S v1.6.0, corrected to them), in the DFT code (55 atoms): 479 s on 16 vCPUs (AMD EPYC).", "r²SCAN+rVV10 single points of a cluster lifted off its slab, with the search for lower states, in the DFT code, 2 runs (5 atoms): 575 to 578 s each on 8 vCPUs (AMD EPYC 9755, Intel Xeon).", "PBEsol points that relax a cluster, with the search for lower states (first steps chosen on PET-OMat-S v1.0.0, corrected to them), in the DFT code (55 atoms): 922 s on 16 vCPUs (AMD EPYC 9755).", "rev-vdW-DF2 points that relax a cluster, with the search for lower states (first steps chosen on PET-OMat-S v1.0.0, corrected to them), in the DFT code (55 atoms): 1,649 s on 16 vCPUs (Intel Xeon)."]}